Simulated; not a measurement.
{"formula": "RaY2Si2S8", "space_group": "Cc", "property": "Bader charges", "method": {"name": "r²SCAN, with Bader's analysis of the density", "program": "our DFT code", "known_error": "In our tests on over 100 crystals, our DFT code's and VASP's mean charges of an element differed by 0.01 e in the median, and by about 0.3 e at most, in perchlorates, where our DFT code's match a calculation with all the electrons."}, "notes": ["A Bader charge is not an oxidation state: in a salt it's usually smaller, and in an alloy it also counts how the atoms share the space.", "Our own script averages the atoms' charges, and gives any maximum of the density on a bond between two like atoms of a non-metal or metalloid to those atoms.", "The values leave out spin–orbit coupling.", "The remaining notes are on the crystal's structure and ground state.", "Nearly all the compounds of Ra from which the hull is built are copies of like elements' compounds, so a missing competing phase is likelier than usual.", "The gap in r²SCAN is typically 20 to 30% too narrow, by our tests."], "structure": {"cell": {"a": 15.332, "b": 9.339, "c": 10.275, "beta": 120.74}, "sites": [["Ra", "4a", 0, 0.0562, 0], ["Y", "4a", 0.1612, 0.4034, 0.4907], ["Y", "4a", 0.3174, 0.0756, 0.0058], ["Si", "4a", 0.2378, 0.2725, 0.2255], ["Si", "4a", 0.3943, 0.2174, 0.7602], ["S", "4a", 0.1619, 0.268, 0.9832], ["S", "4a", 0.1794, 0.1504, 0.3441], ["S", "4a", 0.2212, 0.4843, 0.2832], ["S", "4a", 0.2455, 0.1465, 0.6977], ["S", "4a", 0.3746, 0.4216, 0.6622], ["S", "4a", 0.3802, 0.185, 0.2898], ["S", "4a", 0.4782, 0.0929, 0.6913], ["S", "4a", 0.4828, 0.2081, 0.0019]], "relaxed_in": "r²SCAN", "starting_structure": "a guess, made by putting other elements into another crystal's structure, with its cell estimated from like compounds, by learned potentials and a fit to DFT's volumes"}, "values": {"mean_charges_e": {"Ra": 1.57, "Y": 2.08, "Si": 2.7, "S": -1.39}, "mean_basin_volumes_Å3": {"Ra": 30.5, "Y": 15.3, "Si": 5.5, "S": 30.5}}, "ground_state": {"method": "r²SCAN", "program": "our DFT code", "energy_above_hull_meV_per_atom": 6, "magnetic_order": "none"}, "run_times": {"this_property": ["Our DFT code, r²SCAN single point with Bader charges (26 atoms, 60 k-points): 33 s on 16 vCPUs (Intel Xeon)."]}}